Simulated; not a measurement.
{"formula": "BaYPt2P2", "space_group": "P-3m1", "property": "orbital make-up of the electronic states", "method": {"name": "r²SCAN, with Löwdin's projections of the states", "program": "our DFT code", "known_error": "In our tests on 61 crystals, our DFT code and VASP agreed within 0.05 eV on a centre and 1 point on a share nine times in ten, but another choice of orbitals often changes a share by 10 to 60% of itself, and typically moves a centre by 0.1 eV, or by 0.3 for an early metal's d and 0.7 for a metal's p."}, "notes": ["Our DFT code projects the states on free atoms' orbitals, made orthogonal by Löwdin's method, and our own script averages over energy, so counts and shares are approximate.", "A shell's centre is the mean energy of the middle 80% of its filled states, over all its element's atoms, and its marks are the means around their 10% and 90% points. Its count includes its share of the bonds, so a formally empty shell has one too.", "Energies are from the Fermi level, and states are counted down to −12 eV, or −17 for Ba 5p, Y 4d and P 3p. A shell may have gaps between its marks, so its centre is a mean and needn't be a level. Weight in a distant band can pull a mark far out, and the centre too.", "Densities of states are of both spins, and are converged to about 5%, except beside narrow peaks and in dips. Those at the Fermi level are averaged over about 0.1 eV, so beside a steep edge they take in its tail.", "The rest of the states lies in shells that aren't named, such as most elements' outer s, or in no orbital, as between the atoms. Most metals' empty p shells aren't projected on, so their neighbours' counts and shares take in part of that weight.", "The empty d shell of Ba is projected on for the shares, and not for the counts.", "The d shells of Ba and Y are wide enough to take in part of the neighbours' states, so their weight in the filled states and at the Fermi level can be too high.", "These states are calculated without spin–orbit coupling, which would split Ba 5p and Pt 5d."], "values": {"filled_shells": {"Ba 5p": {"electrons_per_atom": 6.0, "centre_eV": -13.52, "lower_mark_eV": -13.9, "upper_mark_eV": -12.3}, "Y 4d": {"electrons_per_atom": 1.9, "centre_eV": -3.26, "lower_mark_eV": null, "upper_mark_eV": -0.6}, "Pt 5d": {"electrons_per_atom": 9.1, "centre_eV": -3.58, "lower_mark_eV": -5.5, "upper_mark_eV": -1.4}, "P 3p": {"electrons_per_atom": 4.0, "centre_eV": -3.59, "lower_mark_eV": -6.1, "upper_mark_eV": -0.6}}, "states_at_the_fermi_level_per_eV_per_atom": 0.19, "mean_states_per_eV_per_atom_in_ranges_from_the_fermi_level": {"−1.5 to 0 eV": 0.58, "−0.3 to 0 eV": 0.27, "0 to 0.3 eV": 0.2, "0 to 1.5 eV": 0.36}, "shares_at_the_fermi_level_percent": {"P 3p": 33, "Pt 5d": 29, "Y 4d": 16, "Ba 5d": 8, "the rest": 13}, "states_at_the_fermi_level_per_eV_per_atom_of_its_element": {"Ba 5d": 0.093, "Y 4d": 0.18, "Pt 5d": 0.17, "P 3p": 0.19}}, "structure": {"cell": {"a": 4.148, "c": 8.675}, "sites": [["Ba", "1a", 0, 0, 0], ["Y", "1b", 0, 0, 0.5], ["Pt", "2d", "1/3", "2/3", 0.2824], ["P", "2d", "1/3", "2/3", 0.723]], "relaxed_in": "r²SCAN", "starting_structure": "a guess, made by putting other elements into a structure that a learned potential had relaxed, and scaling its cell"}, "ground_state": {"method": "r²SCAN", "program": "our DFT code", "energy_above_hull_meV_per_atom": 16, "magnetic_order": "none"}, "notes_on_the_results": {"notes": ["Part of Y 4d lies far down, among the s bands, which pull its lower mark down to −8.7 eV, so that isn't given as a value.", "Within 1.5 eV of the Fermi level the density of states, per eV and atom and averaged over about 0.1 eV, is highest (0.83) at −0.55 eV. It stays above half of that from −2.33 to −0.28 eV, which reaches beyond those 1.5 eV. Within 1.5 eV of the Fermi level it is lowest (0.19) at the Fermi level."]}, "run_times": {"this_property": ["Our DFT code, r²SCAN single point with density of states, 2 runs (6 atoms, 400 k-points, 2,592-point k-mesh for the density of states): 12 to 15 s each on 16 vCPUs (AMD EPYC).", "Of these, the runs added for the analysis of the shells (methods run: r²SCAN) used 3.2 vCPU-minutes.", "Of these, the runs added for the analysis of the Fermi level (methods run: r²SCAN) used 4.0 vCPU-minutes.", "A calculation may also rest on runs that weren't added for it."]}}